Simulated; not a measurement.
{"material": "Fm-3m MgO(100) on P-3m1 CaMg₂Sb₂(10-11)", "family": "junctions of semiconductors and insulators", "design": {"substrate": "CaMg2Sb2", "film": "MgO", "fit": 1}, "method": "One abrupt interface between two stoichiometric slabs in vacuum, at 0 K, with the film strained to the substrate. Indices are on the axes of each space group's standard setting. Each crystal was relaxed beforehand in r²SCAN+rVV10 in VASP. The learned potential PET-MAD ranked its faces and endings, and with D3 chose the arrangement, and but for magnetic metals and some other magnets set the film's thinning and inner displacements and each slab's far face, which DFT holds as they are. r²SCAN+rVV10 in our DFT code (PAW, 480 eV, dipole correction) relaxed up to 6 Å on each side of the interface, and the same atoms of each slab alone, for up to three pairs of endings. The values are those of the pair with the highest work of separation less the cost of its two cuts, which is the potential's less what the bare slabs gain in DFT. Band edges are those of the unstrained bulk crystals in HSE06, plus any spin–orbit shift from r²SCAN in VASP, lined up by the atoms' potentials in each slab's middle, and followed to the interface along any field there.", "check_against_measurements": {"summary": "The valence offsets were compared with published measurements on 103 pairs, whatever face was measured, and the conduction offsets on 40, many of them derived from measured gaps. They were 0.91 and 0.93 eV off (root mean square). Half of the valence offsets were within 0.38 eV, but 19 missed by over 1 eV, and the worst by 3.9 eV. Sorted afterwards, those with a face that is said to be made neutral by a partly filled plane, or with a warning of a field, did no better than predicting no change, and those with a gap of over 6 eV were about 1.2 eV off. The work and the dipole are unchecked. About a fifth of the library was added after this comparison: most of its magnets, ordered alloys and semimetals, every crystal of over 24 atoms, and those with Pr, Nd or a noble gas.", "properties": {"valence offset": {"bar": "missed, with a mean error in a change of 0.92 eV, against a bar of 0.35 and 1.76 for predicting no change", "least_change_taken_as_resolved": "0.95 eV"}, "conduction offset": {"bar": "missed, with a mean error in a change of 0.70 eV, against a bar of 0.35 and 1.42 for predicting no change", "least_change_taken_as_resolved": "0.95 eV"}}}, "known_limit": "Our DFT code often warns that a k-mesh, which is shifted off Γ, lacks the crystal's symmetry. For 107 bulk crystals with that warning, the HSE06 gaps were within 0.1 eV of VASP's. Its effect on the slabs is untested.", "warnings": ["Nothing tests how far the two crystals would react in time, or whether this interface could be grown. Other faces, endings or oxygen contents can give very different values."], "substrate": {"formula": "CaMg2Sb2", "space_group": "P-3m1", "lattice_lengths_A": [4.652, 4.652, 7.538], "face": "(10-11)", "cells_in_the_ending": 1, "outer_planes_before_relaxing": "Mg, Sb at 0.7 Å, Ca at 1.1 Å, Sb at 1.4 Å", "on_the_relaxed_bare_face": "each element's outermost atom lies at a depth of 0.0 Å for Mg, 0.3 Å for Sb and 0.9 Å for Ca", "hse06_gap_eV": 1.17, "r2scan_rvv10_gap_without_spin_orbit_coupling_eV": 1.15, "spin_orbit_coupling_included": true, "bare_ionisation_energy_eV": 3.86, "bare_electron_affinity_eV": 2.68}, "film": {"formula": "MgO", "space_group": "Fm-3m", "lattice_lengths_A": [4.185, 4.185, 4.185], "face": "(100)", "cells_in_the_ending": 1, "outer_planes_before_relaxing": "MgO, MgO at 2.1 Å", "on_the_relaxed_bare_face": "each element's outermost atom lies at a depth of 0.0 Å for O and 0.0 Å for Mg", "note": "The lattice lengths are the unstrained crystal's, and the bare levels the strained film's.", "hse06_gap_eV": 6.69, "r2scan_rvv10_gap_without_spin_orbit_coupling_eV": 5.78, "spin_orbit_coupling_included": false, "bare_ionisation_energy_eV": 6.31, "bare_electron_affinity_eV": -0.38}, "fit": "9 cells of MgO(100) on 2 of CaMg₂Sb₂(10-11), with [011] along [2-1-1-3], in 79.5 Å² and 232 atoms; the film is strained by +3.4% and −2.5% in the plane and +0.1% along its normal", "values": {"valence_offset_eV": -2.92, "conduction_offset_eV": 2.6, "work_of_separation_J_per_m2": 0.49, "shortest_distance_across_A": 2.01, "interface_dipole_eV": -0.47, "alignment": "straddling (type I), with the lower conduction edge in CaMg₂Sb₂ and the higher valence edge in CaMg₂Sb₂"}, "standard_errors": {}, "definitions": {"valence_offset_eV": "The film's valence edge less the substrate's.", "conduction_offset_eV": "The film's conduction edge less the substrate's.", "work_of_separation_J_per_m2": "The energy to part the interface into two relaxed slabs, with the film still strained.", "shortest_distance_across_A": "The shortest distance between an atom of the substrate and one of the film.", "interface_dipole_eV": "How far joining raises the film's levels against the substrate's, from where a common vacuum level puts them."}, "search": ["the learned potential PET-MAD, with D3's dispersion, relaxed 32 placings, and has a work of separation of 0.57 J/m² for this one", "CaMg₂Sb₂ ends, before relaxing and in one cell of its face, in Mg, Sb at 0.7 Å, Ca at 1.1 Å, Sb at 1.4 Å", "MgO ends, before relaxing and in one cell of its face, in MgO, MgO at 2.1 Å"], "other_endings": [], "bonding": "shortest distance across 2.01 Å (O–Mg, the film's atom first); contacts within 1.17 times their covalent radii and 0.7 Å of both atoms' shortest: O–Mg 1.3 per nm² at 2.01 Å, Mg–Sb 1.3 per nm² at 3.25 Å, Mg–Mg 1.3 per nm² at 3.26 Å", "structure": {"cell_A": [[2.326, 8.547, 0.0], [-9.304, 0.0, 0.0], [0.0, 0.0, 56.0]], "symbols": "Mg Sb Ca Sb Mg Mg Sb Ca Sb Mg Mg Sb Ca Sb Mg Mg Sb Ca Sb Mg Mg Sb Ca Sb Mg Mg Sb Ca Sb Mg Mg Sb Ca Sb Mg Mg Sb Ca Sb Mg Mg Sb Ca Sb Mg Mg Sb Ca Sb Mg Mg Sb Ca Sb Mg Mg Sb Ca Sb Mg Mg Sb Ca Sb Mg Mg Sb Ca Sb Mg Mg O Mg O Mg O Mg O Mg O Mg O Mg O Mg O Mg O Mg O Mg O Mg O Mg O Mg O Mg O Mg O Mg O Mg O Mg O Mg O Mg O Mg O Mg O Mg O Mg O Mg O Mg O Mg O Mg O Mg O Mg O Mg O Mg O Mg O Mg O Mg O Mg O Mg O Mg O Mg O Mg O Mg O Mg O Mg O Mg O Mg O Mg O Mg O Mg O Mg O Mg O Mg O Mg O Mg O Mg O Mg O Mg O Mg O Mg O Mg O Mg O Mg O Mg O Mg O Mg O Mg O Mg O Mg O Mg O Mg O Mg O Mg O Mg O Mg O Mg O Mg O Mg O Mg O Mg O Mg O Mg O", "substrate_atoms": 70, "positions_from_the_learned_potential_A": [[-4.65, 2.03, 6.91], [-2.33, 3.49, 7.27], [-4.65, 5.76, 7.75], [-2.33, 7.97, 7.84], [-2.33, 0.82, 8.71], [-2.32, 3.86, 10.11], [-4.65, 5.33, 10.89], [-2.33, 7.62, 11.15], [-2.33, 1.32, 11.5], [-4.65, 2.77, 12.25], [-4.65, 5.78, 13.68], [-2.33, 7.23, 14.43], [-2.33, 0.95, 14.74], [-4.65, 3.22, 15.05], [-2.33, 4.67, 15.8], [-2.33, 7.68, 17.24], [-2.33, 0.58, 17.98], [-4.65, 2.85, 18.29], [-2.33, 5.12, 18.6], [-4.65, 6.57, 19.35], [-2.33, 1.03, 20.79], [-4.65, 2.48, 21.54], [-2.33, 4.75, 21.85], [-4.65, 7.02, 22.16], [-2.33, 8.47, 22.9], [-4.65, 2.93, 24.34], [-2.33, 4.38, 25.08], [-4.66, 6.64, 25.43], [-4.66, 0.34, 25.66], [-2.35, 1.82, 26.43], [-2.43, 4.88, 27.87], [-4.66, 6.3, 28.84], [-2.33, 8.5, 28.7], [-2.38, 2.14, 29.24], [-4.64, 3.74, 30.0], [-0.0, 2.03, 6.91], [-6.98, 3.49, 7.27], [-0.0, 5.76, 7.75], [-6.98, 7.97, 7.84], [-6.98, 0.82, 8.71], [-6.98, 3.86, 10.11], [-0.0, 5.33, 10.89], [-6.98, 7.62, 11.15], [-6.98, 1.32, 11.5], [0.0, 2.77, 12.25], [-0.0, 5.78, 13.68], [-6.98, 7.23, 14.43], [-6.98, 0.95, 14.74], [-0.0, 3.22, 15.05], [-6.98, 4.67, 15.8], [-6.98, 7.68, 17.24], [-6.98, 0.58, 17.98], [-0.0, 2.85, 18.29], [-6.98, 5.12, 18.6], [0.0, 6.57, 19.35], [-6.98, 1.03, 20.79], [0.0, 2.48, 21.54], [-6.98, 4.75, 21.85], [-0.0, 7.02, 22.16], [-6.98, 8.47, 22.9], [-0.0, 2.93, 24.34], [-6.98, 4.39, 25.05], [0.01, 6.62, 25.46], [0.0, 0.37, 25.71], [-6.95, 1.84, 26.41], [-6.87, 4.88, 27.84], [0.0, 6.24, 28.79], [-6.98, 8.43, 28.81], [-6.9, 2.19, 29.21], [0.01, 3.5, 29.11], [0.78, 6.7, 49.08], [-1.03, 5.75, 49.09], [-1.03, 5.75, 46.99], [0.78, 6.7, 46.97], [-2.84, 4.8, 44.9], [-1.03, 5.75, 44.88], [-1.03, 5.75, 42.8], [-2.06, 7.65, 42.8], [0.78, 6.7, 40.71], [-1.03, 5.75, 40.71], [-1.03, 5.75, 38.62], [0.0, 3.85, 38.62], [0.78, 6.7, 36.52], [-1.03, 5.75, 36.54], [-1.02, 5.75, 34.45], [0.79, 6.7, 34.45], [0.75, 6.69, 32.23], [-1.04, 5.74, 32.4], [-2.07, 7.65, 49.08], [-3.87, 6.7, 49.09], [-3.88, 6.7, 46.99], [-2.07, 7.65, 46.97], [-5.68, 5.75, 44.9], [-3.87, 6.7, 44.88], [-3.87, 6.7, 42.8], [-7.23, 0.05, 42.8], [-2.06, 7.65, 40.71], [-3.87, 6.7, 40.71], [-3.87, 6.7, 38.62], [-2.84, 4.8, 38.62], [-2.07, 7.65, 36.53], [-3.88, 6.7, 36.54], [-3.89, 6.7, 34.43], [-2.06, 7.65, 34.48], [-2.06, 7.62, 32.4], [-3.86, 6.7, 32.38], [-7.24, 0.05, 49.08], [-6.72, 7.65, 49.09], [-6.72, 7.65, 46.99], [-7.24, 0.05, 46.97], [0.78, 6.7, 44.9], [-6.72, 7.65, 44.88], [-6.72, 7.65, 42.8], [-0.77, 1.0, 42.8], [-7.23, 0.05, 40.71], [-6.72, 7.65, 40.71], [-6.72, 7.65, 38.62], [-5.68, 5.75, 38.62], [-7.23, 0.05, 36.52], [-6.71, 7.64, 36.54], [-6.72, 7.65, 34.4], [-7.24, 0.05, 34.44], [-7.22, 0.06, 32.31], [-6.73, 7.68, 32.26], [0.0, 3.85, 49.08], [-1.81, 2.9, 49.09], [-1.81, 2.9, 46.99], [0.0, 3.85, 46.97], [-3.62, 1.95, 44.9], [-1.81, 2.9, 44.88], [-1.81, 2.9, 42.8], [-2.84, 4.8, 42.8], [0.0, 3.85, 40.71], [-1.81, 2.9, 40.71], [-1.81, 2.9, 38.62], [-0.77, 1.0, 38.62], [0.01, 3.85, 36.53], [-1.81, 2.9, 36.54], [-1.81, 2.9, 34.46], [0.01, 3.86, 34.49], [-0.01, 3.87, 32.42], [-1.8, 2.92, 32.44], [-2.84, 4.8, 49.08], [-4.65, 3.85, 49.09], [-4.65, 3.85, 46.99], [-2.84, 4.8, 46.97], [-6.46, 2.9, 44.9], [-4.65, 3.85, 44.88], [-4.65, 3.85, 42.8], [-5.68, 5.75, 42.8], [-2.84, 4.8, 40.71], [-4.65, 3.85, 40.71], [-4.65, 3.85, 38.62], [-3.61, 1.95, 38.62], [-2.85, 4.8, 36.52], [-4.65, 3.85, 36.54], [-4.66, 3.85, 34.44], [-2.87, 4.79, 34.45], [-2.81, 4.81, 32.37], [-4.64, 3.85, 32.05], [-5.68, 5.75, 49.08], [-7.49, 4.8, 49.09], [-7.49, 4.8, 46.99], [-5.68, 5.75, 46.97], [0.0, 3.85, 44.9], [-7.49, 4.8, 44.88], [-7.49, 4.8, 42.8], [0.78, 6.7, 42.8], [-5.68, 5.75, 40.71], [-7.49, 4.8, 40.71], [-7.49, 4.8, 38.62], [-6.46, 2.9, 38.62], [-5.69, 5.75, 36.52], [-7.48, 4.8, 36.54], [-7.49, 4.82, 34.41], [-5.68, 5.74, 34.41], [-5.7, 5.82, 32.24], [-7.5, 4.8, 32.34], [-0.77, 1.0, 49.08], [-2.58, 0.05, 49.09], [-2.58, 0.05, 46.99], [-0.77, 1.0, 46.97], [-2.07, 7.65, 44.9], [-2.58, 0.05, 44.88], [-2.58, 0.05, 42.8], [-3.61, 1.95, 42.8], [-0.77, 1.0, 40.71], [-2.58, 0.05, 40.71], [-2.58, 0.05, 38.62], [0.78, 6.7, 38.62], [-0.77, 0.99, 36.52], [-2.58, 0.05, 36.54], [-2.57, 0.03, 34.44], [-0.77, 0.99, 34.47], [-0.79, 1.03, 32.36], [-2.58, 0.03, 32.37], [-3.62, 1.95, 49.08], [-5.43, 1.0, 49.09], [-5.43, 1.0, 46.99], [-3.62, 1.95, 46.97], [-7.23, 0.05, 44.9], [-5.42, 1.0, 44.88], [-5.42, 1.0, 42.8], [-6.46, 2.9, 42.8], [-3.61, 1.95, 40.71], [-5.42, 1.0, 40.71], [-5.42, 1.0, 38.62], [-2.06, 7.65, 38.62], [-3.62, 1.95, 36.52], [-5.43, 1.0, 36.54], [-5.42, 1.0, 34.42], [-3.63, 1.97, 34.44], [-3.56, 1.88, 32.3], [-5.39, 0.97, 32.33], [-6.46, 2.9, 49.08], [-8.27, 1.95, 49.09], [-8.27, 1.95, 46.99], [-6.46, 2.9, 46.97], [-0.77, 1.0, 44.9], [-8.27, 1.95, 44.88], [-8.27, 1.95, 42.8], [0.0, 3.85, 42.8], [-6.46, 2.9, 40.71], [-8.27, 1.95, 40.71], [-8.27, 1.95, 38.62], [-7.23, 0.05, 38.62], [-6.46, 2.9, 36.52], [-8.26, 1.95, 36.54], [-8.27, 1.95, 34.44], [-6.44, 2.91, 34.41], [-6.52, 2.89, 32.26], [-8.31, 1.96, 32.4]], "relaxed_positions_A": [[-4.65, 2.03, 6.91], [-2.33, 3.49, 7.27], [-4.65, 5.76, 7.75], [-2.33, 7.97, 7.84], [-2.33, 0.82, 8.71], [-2.32, 3.86, 10.11], [-4.65, 5.33, 10.89], [-2.33, 7.62, 11.15], [-2.33, 1.32, 11.5], [-4.65, 2.77, 12.25], [-4.65, 5.78, 13.68], [-2.33, 7.23, 14.43], [-2.33, 0.95, 14.74], [-4.65, 3.22, 15.05], [-2.33, 4.67, 15.8], [-2.33, 7.68, 17.24], [-2.33, 0.58, 17.98], [-4.65, 2.85, 18.29], [-2.33, 5.12, 18.6], [-4.65, 6.57, 19.35], [-2.33, 1.03, 20.79], [-4.65, 2.48, 21.54], [-2.33, 4.75, 21.85], [-4.65, 7.02, 22.16], [-2.33, 8.47, 22.9], [-4.65, 2.93, 24.34], [-2.33, 4.38, 25.09], [-4.66, 6.63, 25.42], [-4.65, 0.34, 25.66], [-2.34, 1.8, 26.43], [-2.41, 4.86, 27.9], [-4.65, 6.29, 28.82], [-2.32, 8.5, 28.74], [-2.38, 2.15, 29.24], [-4.65, 3.74, 30.07], [-0.0, 2.03, 6.91], [-6.98, 3.49, 7.27], [-0.0, 5.76, 7.75], [-6.98, 7.97, 7.84], [-6.98, 0.82, 8.71], [-6.98, 3.86, 10.11], [-0.0, 5.33, 10.89], [-6.98, 7.62, 11.15], [-6.98, 1.32, 11.5], [0.0, 2.77, 12.25], [0.0, 5.78, 13.68], [-6.98, 7.23, 14.43], [-6.98, 0.95, 14.74], [0.0, 3.22, 15.05], [-6.98, 4.67, 15.8], [-6.98, 7.68, 17.24], [-6.98, 0.58, 17.98], [0.0, 2.85, 18.29], [-6.98, 5.12, 18.6], [0.0, 6.57, 19.35], [-6.98, 1.03, 20.79], [0.0, 2.48, 21.54], [-6.98, 4.75, 21.85], [0.0, 7.02, 22.16], [-6.98, 8.47, 22.9], [0.0, 2.93, 24.34], [-6.97, 4.38, 25.06], [0.01, 6.62, 25.43], [0.01, 0.36, 25.71], [-6.96, 1.82, 26.41], [-6.89, 4.87, 27.86], [0.0, 6.23, 28.76], [-6.97, 8.42, 28.89], [-6.89, 2.19, 29.2], [0.02, 3.51, 29.28], [0.77, 6.72, 49.16], [-1.04, 5.77, 49.17], [-1.04, 5.77, 47.07], [0.77, 6.72, 47.05], [-2.85, 4.82, 44.98], [-1.04, 5.77, 44.96], [-1.04, 5.77, 42.88], [-2.07, 7.67, 42.88], [0.77, 6.72, 40.79], [-1.04, 5.77, 40.79], [-1.04, 5.77, 38.7], [-0.0, 3.87, 38.7], [0.78, 6.72, 36.6], [-1.04, 5.77, 36.61], [-1.03, 5.77, 34.52], [0.79, 6.72, 34.5], [0.75, 6.71, 32.33], [-1.04, 5.76, 32.45], [-2.07, 7.67, 49.16], [-3.88, 6.72, 49.17], [-3.88, 6.72, 47.07], [-2.07, 7.67, 47.05], [-5.69, 5.77, 44.98], [-3.88, 6.72, 44.96], [-3.88, 6.72, 42.88], [-7.24, 0.07, 42.88], [-2.07, 7.67, 40.79], [-3.88, 6.72, 40.79], [-3.88, 6.72, 38.7], [-2.84, 4.82, 38.7], [-2.07, 7.67, 36.6], [-3.88, 6.72, 36.6], [-3.89, 6.72, 34.5], [-2.07, 7.67, 34.53], [-2.06, 7.64, 32.47], [-3.87, 6.71, 32.43], [-7.24, 0.07, 49.16], [-6.72, 7.67, 49.17], [-6.72, 7.67, 47.07], [-7.24, 0.07, 47.05], [0.77, 6.72, 44.98], [-6.72, 7.67, 44.96], [-6.72, 7.67, 42.88], [-0.78, 1.02, 42.88], [-7.24, 0.07, 40.79], [-6.72, 7.67, 40.79], [-6.72, 7.67, 38.7], [-5.69, 5.77, 38.7], [-7.24, 0.07, 36.59], [-6.72, 7.66, 36.6], [-6.73, 7.67, 34.48], [-7.24, 0.07, 34.49], [-7.22, 0.08, 32.38], [-6.73, 7.7, 32.29], [-0.0, 3.87, 49.16], [-1.81, 2.92, 49.17], [-1.81, 2.92, 47.07], [-0.0, 3.87, 47.05], [-3.62, 1.97, 44.98], [-1.81, 2.92, 44.96], [-1.81, 2.92, 42.88], [-2.84, 4.82, 42.88], [-0.0, 3.87, 40.79], [-1.81, 2.92, 40.79], [-1.81, 2.92, 38.7], [-0.78, 1.02, 38.7], [0.0, 3.87, 36.6], [-1.81, 2.92, 36.61], [-1.82, 2.92, 34.52], [0.0, 3.88, 34.55], [-0.01, 3.89, 32.51], [-1.81, 2.94, 32.48], [-2.85, 4.82, 49.16], [-4.66, 3.87, 49.17], [-4.66, 3.87, 47.07], [-2.85, 4.82, 47.05], [-6.46, 2.92, 44.98], [-4.65, 3.87, 44.96], [-4.65, 3.87, 42.88], [-5.69, 5.77, 42.88], [-2.84, 4.82, 40.79], [-4.65, 3.87, 40.79], [-4.65, 3.87, 38.7], [-3.62, 1.97, 38.7], [-2.85, 4.82, 36.6], [-4.66, 3.87, 36.6], [-4.66, 3.87, 34.52], [-2.87, 4.81, 34.51], [-2.81, 4.83, 32.43], [-4.64, 3.86, 32.07], [-5.69, 5.77, 49.16], [-7.5, 4.82, 49.17], [-7.5, 4.82, 47.07], [-5.69, 5.77, 47.05], [-0.0, 3.87, 44.98], [-7.5, 4.82, 44.96], [-7.5, 4.82, 42.88], [0.77, 6.72, 42.88], [-5.69, 5.77, 40.79], [-7.5, 4.82, 40.79], [-7.5, 4.82, 38.7], [-6.46, 2.92, 38.7], [-5.69, 5.77, 36.6], [-7.49, 4.82, 36.6], [-7.49, 4.83, 34.48], [-5.68, 5.76, 34.47], [-5.71, 5.84, 32.32], [-7.49, 4.82, 32.39], [-0.78, 1.02, 49.16], [-2.59, 0.07, 49.17], [-2.59, 0.07, 47.07], [-0.78, 1.02, 47.05], [-2.07, 7.67, 44.98], [-2.59, 0.07, 44.96], [-2.59, 0.07, 42.88], [-3.62, 1.97, 42.88], [-0.78, 1.02, 40.79], [-2.59, 0.07, 40.79], [-2.59, 0.07, 38.7], [0.77, 6.72, 38.7], [-0.77, 1.02, 36.6], [-2.59, 0.07, 36.6], [-2.58, 0.05, 34.51], [-0.78, 1.01, 34.52], [-0.8, 1.05, 32.43], [-2.59, 0.05, 32.42], [-3.62, 1.97, 49.16], [-5.43, 1.02, 49.17], [-5.43, 1.02, 47.07], [-3.62, 1.97, 47.05], [-7.24, 0.07, 44.98], [-5.43, 1.02, 44.96], [-5.43, 1.02, 42.88], [-6.46, 2.92, 42.88], [-3.62, 1.97, 40.79], [-5.43, 1.02, 40.79], [-5.43, 1.02, 38.7], [-2.07, 7.67, 38.7], [-3.62, 1.97, 36.6], [-5.43, 1.02, 36.6], [-5.43, 1.02, 34.48], [-3.64, 1.99, 34.49], [-3.56, 1.9, 32.38], [-5.4, 1.0, 32.39], [-6.46, 2.92, 49.16], [-8.27, 1.97, 49.17], [-8.27, 1.97, 47.07], [-6.46, 2.92, 47.05], [-0.78, 1.02, 44.98], [-8.27, 1.97, 44.96], [-8.27, 1.97, 42.88], [-0.0, 3.87, 42.88], [-6.46, 2.92, 40.79], [-8.27, 1.97, 40.79], [-8.27, 1.97, 38.7], [-7.24, 0.07, 38.7], [-6.46, 2.92, 36.6], [-8.27, 1.97, 36.6], [-8.27, 1.97, 34.51], [-6.44, 2.93, 34.47], [-6.52, 2.9, 32.35], [-8.31, 1.98, 32.45]], "largest_force_eV_per_A": 0.062}, "run_times": ["structure search with the learned potential PET-MAD and D3 (232 atoms): 219 s on 16 vCPUs (Intel Xeon).", "r²SCAN+rVV10 potentials and edges of a bulk crystal in our DFT code, 2 runs (2 to 5 atoms): 6 s each on 16 vCPUs (Intel Xeon).", "HSE06 band edges of a bulk crystal in our DFT code, 2 runs (2 to 5 atoms): 4 to 7 s each on 16 vCPUs (AMD EPYC).", "r²SCAN+rVV10 relaxation of a slab in our DFT code, 3 runs (70 to 232 atoms): 51 to 1,870 s each on 16 vCPUs (AMD EPYC, Intel Xeon).", "r²SCAN+rVV10 single point of a slab in our DFT code, 3 runs (70 to 232 atoms): 80 to 1,203 s each on 16 vCPUs (AMD EPYC, Intel Xeon)."]}